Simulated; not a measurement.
{"material": "R-3m B₆O(0001) on C2/c Nb₂O₅(100)", "family": "junctions of semiconductors and insulators", "design": {"substrate": "Nb2O5", "film": "B6O", "fit": 1}, "method": "One abrupt interface between two stoichiometric slabs in vacuum, at 0 K, with the film strained to the substrate. Indices are on the axes of each space group's standard setting. Each crystal was relaxed beforehand in r²SCAN+rVV10 in VASP. The learned potential PET-MAD ranked its faces and endings, and with D3 chose the arrangement, and but for magnetic metals and some other magnets set the film's thinning and inner displacements and each slab's far face, which DFT holds as they are. r²SCAN+rVV10 in our DFT code (PAW, 480 eV, dipole correction) relaxed up to 6 Å on each side of the interface, and the same atoms of each slab alone, for up to three pairs of endings. The values are those of the pair with the highest work of separation less the cost of its two cuts, which is the potential's less what the bare slabs gain in DFT. Band edges are those of the unstrained bulk crystals in HSE06, plus any spin–orbit shift from r²SCAN in VASP, lined up by the atoms' potentials in each slab's middle, and followed to the interface along any field there.", "check_against_measurements": {"summary": "The valence offsets were compared with published measurements on 103 pairs, whatever face was measured, and the conduction offsets on 40, many of them derived from measured gaps. They were 0.91 and 0.93 eV off (root mean square). Half of the valence offsets were within 0.38 eV, but 19 missed by over 1 eV, and the worst by 3.9 eV. Sorted afterwards, those with a face that is said to be made neutral by a partly filled plane, or with a warning of a field, did no better than predicting no change, and those with a gap of over 6 eV were about 1.2 eV off. The work and the dipole are unchecked. About a fifth of the library was added after this comparison: most of its magnets, ordered alloys and semimetals, every crystal of over 24 atoms, and those with Pr, Nd or a noble gas.", "properties": {"valence offset": {"bar": "missed, with a mean error in a change of 0.92 eV, against a bar of 0.35 and 1.76 for predicting no change", "least_change_taken_as_resolved": "0.95 eV"}, "conduction offset": {"bar": "missed, with a mean error in a change of 0.70 eV, against a bar of 0.35 and 1.42 for predicting no change", "least_change_taken_as_resolved": "0.95 eV"}}}, "known_limit": "Our DFT code often warns that a k-mesh, which is shifted off Γ, lacks the crystal's symmetry. For 107 bulk crystals with that warning, the HSE06 gaps were within 0.1 eV of VASP's. Its effect on the slabs is untested.", "warnings": ["Nothing tests how far the two crystals would react in time, or whether this interface could be grown. Other faces, endings or oxygen contents can give very different values."], "caution": "Some of these results are doubtful; see the notes after them.", "substrate": {"formula": "Nb2O5", "space_group": "C2/c", "lattice_lengths_A": [12.77, 4.868, 5.545], "face": "(100)", "cells_in_the_ending": 1, "outer_planes_before_relaxing": "O₂, Nb₂ at 0.8 Å, O₂ at 1.2 Å, O₂ at 2.5 Å", "on_the_relaxed_bare_face": "each element's outermost atom lies at a depth of 0.0 Å for O and 0.8 Å for Nb", "hse06_gap_eV": 4.11, "r2scan_rvv10_gap_without_spin_orbit_coupling_eV": 3.09, "spin_orbit_coupling_included": true, "bare_ionisation_energy_eV": 8.83, "bare_electron_affinity_eV": 4.72}, "film": {"formula": "B6O", "space_group": "R-3m", "lattice_lengths_A": [5.373, 5.373, 12.259], "face": "(0001)", "cells_in_the_ending": 1, "outer_planes_before_relaxing": "B₃, B₃O at 1.0 Å, B₃O at 1.8 Å, B₃ at 2.8 Å", "on_the_relaxed_bare_face": "each element's outermost atom lies at a depth of 0.0 Å for B and 0.8 Å for O", "note": "The lattice lengths are the unstrained crystal's, and the bare levels the strained film's.", "hse06_gap_eV": 2.8, "r2scan_rvv10_gap_without_spin_orbit_coupling_eV": 2.11, "spin_orbit_coupling_included": false, "bare_ionisation_energy_eV": 7.67, "bare_electron_affinity_eV": 4.87}, "fit": "2 cells of B₆O(0001) on 2 of Nb₂O₅(100), with [11-20] along [001], in 54.0 Å² and 196 atoms; the film is strained by +4.6% and +3.2% in the plane and −0.6% along its normal", "values": {"valence_offset_eV": 1.07, "conduction_offset_eV": -0.24, "work_of_separation_J_per_m2": 2.84, "shortest_distance_across_A": 1.41, "interface_dipole_eV": -0.09, "alignment": "straddling (type I), with the lower conduction edge in B₆O and the higher valence edge in B₆O"}, "standard_errors": {}, "definitions": {"valence_offset_eV": "The film's valence edge less the substrate's.", "conduction_offset_eV": "The film's conduction edge less the substrate's.", "work_of_separation_J_per_m2": "The energy to part the interface into two relaxed slabs, with the film still strained.", "shortest_distance_across_A": "The shortest distance between an atom of the substrate and one of the film.", "interface_dipole_eV": "How far joining raises the film's levels against the substrate's, from where a common vacuum level puts them."}, "search": ["the learned potential PET-MAD, with D3's dispersion, relaxed 32 placings, and has a work of separation of 3.11 J/m² for this one", "Nb₂O₅ ends, before relaxing and in one cell of its face, in O₂, Nb₂ at 0.8 Å, O₂ at 1.2 Å, O₂ at 2.5 Å", "B₆O ends, before relaxing and in one cell of its face, in B₃, B₃O at 1.0 Å, B₃O at 1.8 Å, B₃ at 2.8 Å"], "other_endings": [], "bonding": "shortest distance across 1.41 Å (B–O, the film's atom first); contacts within 1.17 times their covalent radii and 0.7 Å of both atoms' shortest: B–O 7.4 per nm² at 1.41–1.43 Å, B–Nb 3.7 per nm² at 2.45–2.61 Å", "structure": {"cell_A": [[0.0, 5.545, 0.0], [-9.736, 0.0, 0.0], [0.0, 0.0, 48.0]], "symbols": "O O Nb Nb O O O O O O Nb Nb O O O O Nb Nb O O O O O O Nb Nb O O O O Nb Nb O O O O O O Nb Nb O O O O Nb Nb O O O O O O Nb Nb O O O O Nb Nb O O O O O O Nb Nb O O O O Nb Nb O O O O O O Nb Nb O O B B B O B B B B B B O B B B B B B O B B B B B B O B B B B B B O B B B B B B O B B B B B B O B B B B B B O B B B B B B O B B B B B B O B B B B B B O B B B B B B O B B B B B B O B B B B B B O B B B B B B O B B B B B B O B B B", "substrate_atoms": 84, "positions_from_the_learned_potential_A": [[-4.73, 5.12, 7.18], [-0.14, 2.35, 7.18], [-3.79, 3.54, 7.98], [-1.09, 0.77, 7.98], [-2.54, 2.12, 7.96], [-2.33, 4.9, 7.96], [-0.51, 0.87, 9.77], [-4.36, 3.64, 9.77], [-2.15, 2.78, 11.11], [-2.72, 0.01, 11.11], [-1.18, 1.32, 11.51], [-3.68, 4.09, 11.51], [-0.35, 4.97, 12.31], [-4.52, 2.2, 12.31], [-2.08, 1.14, 13.41], [-2.79, 3.91, 13.41], [-1.26, 4.81, 14.22], [-3.61, 2.03, 14.22], [-0.28, 3.34, 14.6], [-4.59, 0.57, 14.6], [-2.92, 2.5, 15.94], [-1.95, 5.27, 15.94], [-4.59, 4.43, 17.28], [-0.28, 1.66, 17.28], [-3.61, 2.97, 17.66], [-1.26, 0.19, 17.66], [-2.79, 1.09, 18.48], [-2.08, 3.86, 18.48], [-4.52, 2.79, 19.62], [-0.34, 0.02, 19.58], [-3.7, 0.91, 20.43], [-1.22, 3.67, 20.29], [-2.68, 5.0, 20.81], [-2.15, 2.24, 20.81], [-0.37, 4.15, 22.07], [-4.29, 1.34, 22.23], [-2.23, 0.43, 23.52], [-2.55, 3.29, 23.75], [-1.12, 4.53, 23.68], [-3.61, 1.76, 23.99], [-0.12, 3.02, 24.82], [-4.79, 0.18, 24.85], [-9.59, 5.12, 7.18], [-5.01, 2.35, 7.18], [-8.66, 3.54, 7.98], [-5.95, 0.77, 7.98], [-7.41, 2.12, 7.96], [-7.2, 4.9, 7.96], [-5.38, 0.87, 9.77], [-9.22, 3.64, 9.77], [-7.02, 2.78, 11.11], [-7.58, 0.01, 11.11], [-6.05, 1.32, 11.51], [-8.55, 4.09, 11.51], [-5.22, 4.97, 12.31], [-9.38, 2.2, 12.31], [-6.95, 1.14, 13.41], [-7.65, 3.91, 13.41], [-6.13, 4.81, 14.22], [-8.48, 2.03, 14.22], [-5.14, 3.34, 14.6], [-9.46, 0.57, 14.6], [-7.79, 2.5, 15.94], [-6.82, 5.27, 15.94], [-9.46, 4.43, 17.28], [-5.14, 1.66, 17.28], [-8.48, 2.97, 17.66], [-6.13, 0.19, 17.66], [-7.65, 1.09, 18.48], [-6.95, 3.86, 18.48], [-9.4, 2.8, 19.58], [-5.22, 0.02, 19.62], [-8.52, 0.9, 20.29], [-6.04, 3.68, 20.4], [-7.58, 5.01, 20.82], [-7.05, 2.23, 20.81], [-5.38, 4.08, 22.18], [-9.4, 1.39, 22.06], [-7.2, 0.6, 23.64], [-7.62, 3.31, 23.45], [-6.21, 4.58, 23.83], [-8.66, 1.8, 23.65], [-5.0, 2.91, 24.84], [-9.68, 0.26, 24.82], [-4.97, 4.36, 40.82], [-6.38, 3.54, 40.81], [-6.38, 5.17, 40.82], [-4.28, 1.58, 40.06], [-2.75, 1.58, 39.87], [-5.05, 0.28, 39.88], [-5.05, 2.89, 39.87], [-4.2, 4.36, 39.23], [-6.77, 2.88, 39.22], [-6.77, 0.28, 39.22], [-7.54, 1.58, 38.99], [-6.96, 4.36, 38.19], [-5.38, 5.26, 38.19], [-5.38, 3.45, 38.19], [-3.22, 1.58, 36.91], [-4.81, 0.68, 36.91], [-4.81, 2.49, 36.91], [-7.52, 1.59, 36.03], [-5.97, 1.58, 35.84], [-3.43, 3.04, 35.84], [-3.44, 0.13, 35.85], [-7.46, 4.36, 35.21], [-5.14, 0.13, 35.21], [-5.13, 3.04, 35.21], [-5.92, 4.35, 35.02], [-5.34, 1.58, 34.14], [-3.75, 2.49, 34.14], [-3.76, 0.68, 34.15], [-6.47, 1.58, 32.85], [-3.19, 3.45, 32.85], [-3.19, 5.26, 32.85], [-5.89, 4.36, 31.97], [-4.35, 4.36, 31.78], [-6.68, 3.04, 31.78], [-6.68, 0.13, 31.78], [-5.84, 1.59, 31.15], [-3.51, 2.9, 31.15], [-3.51, 0.26, 31.15], [-4.29, 1.58, 30.96], [-3.72, 4.36, 30.09], [-7.0, 2.5, 30.09], [-7.0, 0.68, 30.09], [-4.85, 4.36, 28.81], [-6.44, 3.45, 28.79], [-6.44, 5.28, 28.79], [-4.25, 1.58, 28.02], [-2.71, 1.58, 27.75], [-5.04, 0.29, 27.79], [-5.04, 2.88, 27.79], [-4.17, 4.35, 27.18], [-6.75, 2.92, 27.11], [-6.74, 0.28, 27.1], [-7.55, 1.6, 26.83], [-6.88, 4.37, 26.05], [-5.3, 5.27, 26.12], [-5.36, 3.44, 26.12], [-0.1, 1.59, 40.82], [-1.51, 0.77, 40.81], [-1.51, 2.4, 40.82], [-9.14, 4.36, 40.06], [-7.62, 4.36, 39.87], [-0.18, 3.06, 39.88], [-0.18, 0.11, 39.87], [-9.06, 1.58, 39.23], [-1.9, 0.11, 39.22], [-1.9, 3.05, 39.22], [-2.67, 4.35, 38.99], [-2.09, 1.58, 38.19], [-0.52, 2.49, 38.19], [-0.52, 0.68, 38.19], [-8.09, 4.36, 36.91], [-9.68, 3.45, 36.91], [-9.68, 5.26, 36.91], [-2.65, 4.36, 36.03], [-1.1, 4.36, 35.84], [-8.3, 0.27, 35.84], [-8.31, 2.91, 35.85], [-2.59, 1.59, 35.21], [-0.27, 2.9, 35.21], [-0.26, 0.26, 35.21], [-1.05, 1.58, 35.02], [-0.47, 4.36, 34.14], [-8.62, 5.27, 34.14], [-8.62, 3.45, 34.15], [-1.6, 4.36, 32.85], [-8.05, 0.68, 32.85], [-8.05, 2.49, 32.85], [-1.03, 1.59, 31.97], [-9.22, 1.58, 31.78], [-1.81, 0.27, 31.78], [-1.81, 2.91, 31.78], [-0.97, 4.36, 31.15], [-8.38, 0.13, 31.15], [-8.37, 3.04, 31.15], [-9.16, 4.35, 30.96], [-8.58, 1.58, 30.09], [-2.13, 5.26, 30.09], [-2.13, 3.45, 30.09], [-9.7, 1.59, 28.8], [-1.55, 0.67, 28.79], [-1.55, 2.5, 28.8], [-9.13, 4.37, 27.91], [-7.58, 4.37, 27.7], [-0.18, 3.05, 27.75], [-0.18, 0.13, 27.74], [-9.09, 1.6, 27.15], [-1.89, 0.14, 27.11], [-1.91, 3.03, 27.13], [-2.67, 4.35, 26.92], [-2.2, 1.58, 26.04], [-0.6, 2.48, 26.08], [-0.55, 0.72, 26.06]], "relaxed_positions_A": [[-4.73, 5.12, 7.18], [-0.14, 2.35, 7.18], [-3.79, 3.54, 7.98], [-1.09, 0.77, 7.98], [-2.54, 2.12, 7.96], [-2.33, 4.9, 7.96], [-0.51, 0.87, 9.77], [-4.36, 3.64, 9.77], [-2.15, 2.78, 11.11], [-2.72, 0.01, 11.11], [-1.18, 1.32, 11.51], [-3.68, 4.09, 11.51], [-0.35, 4.97, 12.31], [-4.52, 2.2, 12.31], [-2.08, 1.14, 13.41], [-2.79, 3.91, 13.41], [-1.26, 4.81, 14.22], [-3.61, 2.03, 14.22], [-0.28, 3.34, 14.6], [-4.59, 0.57, 14.6], [-2.92, 2.5, 15.94], [-1.95, 5.27, 15.94], [-4.59, 4.43, 17.28], [-0.28, 1.66, 17.28], [-3.61, 2.97, 17.66], [-1.26, 0.19, 17.66], [-2.79, 1.09, 18.48], [-2.08, 3.86, 18.48], [-4.52, 2.8, 19.59], [-0.34, 0.03, 19.55], [-3.71, 0.94, 20.45], [-1.2, 3.71, 20.33], [-2.67, 5.04, 20.81], [-2.18, 2.26, 20.79], [-0.4, 4.13, 22.1], [-4.33, 1.37, 22.22], [-2.3, 0.41, 23.53], [-2.59, 3.25, 23.77], [-1.19, 4.48, 23.71], [-3.66, 1.68, 24.02], [-0.14, 3.03, 24.87], [-4.86, 0.22, 24.89], [-9.59, 5.12, 7.18], [-5.01, 2.35, 7.18], [-8.66, 3.54, 7.98], [-5.95, 0.77, 7.98], [-7.41, 2.12, 7.96], [-7.2, 4.9, 7.96], [-5.38, 0.87, 9.77], [-9.22, 3.64, 9.77], [-7.02, 2.78, 11.11], [-7.58, 0.01, 11.11], [-6.05, 1.32, 11.51], [-8.55, 4.09, 11.51], [-5.22, 4.97, 12.31], [-9.38, 2.2, 12.31], [-6.95, 1.14, 13.41], [-7.65, 3.91, 13.41], [-6.13, 4.81, 14.22], [-8.48, 2.03, 14.22], [-5.14, 3.34, 14.6], [-9.46, 0.57, 14.6], [-7.79, 2.5, 15.94], [-6.82, 5.27, 15.94], [-9.46, 4.43, 17.28], [-5.14, 1.66, 17.28], [-8.48, 2.97, 17.66], [-6.13, 0.19, 17.66], [-7.65, 1.09, 18.48], [-6.95, 3.86, 18.48], [-9.39, 2.81, 19.56], [-5.22, 0.03, 19.59], [-8.53, 0.93, 20.32], [-6.03, 3.71, 20.41], [-7.56, 5.04, 20.82], [-7.06, 2.26, 20.8], [-5.33, 4.12, 22.15], [-9.41, 1.37, 22.06], [-7.29, 0.53, 23.7], [-7.63, 3.27, 23.45], [-6.26, 4.51, 23.79], [-8.7, 1.75, 23.69], [-5.03, 2.95, 24.86], [-9.78, 0.23, 24.87], [-4.97, 4.37, 40.9], [-6.38, 3.55, 40.89], [-6.38, 5.19, 40.89], [-4.27, 1.6, 40.14], [-2.75, 1.6, 39.95], [-5.05, 0.3, 39.95], [-5.05, 2.9, 39.95], [-4.19, 4.37, 39.3], [-6.77, 2.9, 39.3], [-6.77, 0.3, 39.3], [-7.54, 1.6, 39.07], [-6.96, 4.37, 38.26], [-5.38, 5.28, 38.26], [-5.38, 3.47, 38.26], [-3.22, 1.6, 36.98], [-4.81, 0.69, 36.98], [-4.81, 2.51, 36.98], [-7.52, 1.6, 36.11], [-5.97, 1.6, 35.91], [-3.43, 3.06, 35.92], [-3.44, 0.15, 35.92], [-7.46, 4.38, 35.29], [-5.13, 0.14, 35.29], [-5.13, 3.05, 35.29], [-5.91, 4.37, 35.09], [-5.34, 1.6, 34.22], [-3.75, 2.51, 34.22], [-3.75, 0.69, 34.22], [-6.47, 1.6, 32.92], [-3.19, 3.46, 32.92], [-3.18, 5.28, 32.92], [-5.89, 4.37, 32.05], [-4.35, 4.37, 31.85], [-6.68, 3.06, 31.86], [-6.68, 0.15, 31.86], [-5.84, 1.6, 31.23], [-3.51, 2.92, 31.23], [-3.51, 0.28, 31.23], [-4.29, 1.6, 31.03], [-3.72, 4.37, 30.16], [-7.0, 2.51, 30.16], [-7.0, 0.69, 30.16], [-4.84, 4.37, 28.86], [-6.43, 3.46, 28.86], [-6.43, 5.29, 28.86], [-4.25, 1.6, 28.06], [-2.7, 1.59, 27.82], [-5.03, 0.3, 27.83], [-5.03, 2.89, 27.83], [-4.17, 4.36, 27.21], [-6.73, 2.93, 27.16], [-6.72, 0.29, 27.16], [-7.53, 1.61, 26.92], [-6.84, 4.38, 26.16], [-5.3, 5.28, 26.15], [-5.34, 3.46, 26.14], [-0.1, 1.6, 40.9], [-1.51, 0.78, 40.89], [-1.51, 2.42, 40.89], [-9.14, 4.37, 40.14], [-7.62, 4.37, 39.95], [-0.18, 3.07, 39.95], [-0.18, 0.13, 39.95], [-9.06, 1.6, 39.3], [-1.9, 0.13, 39.3], [-1.9, 3.07, 39.3], [-2.67, 4.37, 39.07], [-2.09, 1.6, 38.26], [-0.51, 2.5, 38.26], [-0.51, 0.7, 38.26], [-8.09, 4.37, 36.98], [-9.68, 3.46, 36.98], [-9.67, 5.28, 36.98], [-2.65, 4.37, 36.11], [-1.1, 4.37, 35.91], [-8.3, 0.28, 35.92], [-8.3, 2.92, 35.92], [-2.59, 1.6, 35.29], [-0.27, 2.92, 35.29], [-0.26, 0.28, 35.29], [-1.05, 1.6, 35.09], [-0.47, 4.37, 34.22], [-8.62, 5.28, 34.22], [-8.62, 3.46, 34.22], [-1.6, 4.37, 32.92], [-8.05, 0.69, 32.92], [-8.05, 2.51, 32.92], [-1.02, 1.6, 32.05], [-9.22, 1.6, 31.85], [-1.81, 0.28, 31.86], [-1.81, 2.92, 31.86], [-0.97, 4.38, 31.23], [-8.38, 0.14, 31.23], [-8.37, 3.05, 31.23], [-9.16, 4.37, 31.03], [-8.58, 1.6, 30.15], [-2.13, 5.28, 30.16], [-2.13, 3.46, 30.17], [-9.71, 1.6, 28.85], [-1.54, 0.68, 28.87], [-1.55, 2.51, 28.87], [-9.13, 4.37, 27.97], [-7.56, 4.38, 27.76], [-0.18, 3.07, 27.8], [-0.17, 0.13, 27.79], [-9.07, 1.6, 27.18], [-1.89, 0.15, 27.17], [-1.9, 3.04, 27.18], [-2.65, 4.36, 26.99], [-2.16, 1.59, 26.15], [-0.59, 2.48, 26.11], [-0.56, 0.73, 26.1]], "largest_force_eV_per_A": 0.069}, "notes_on_the_results": {"warnings": ["The slab of Nb₂O₅ carries a field, by which its levels are put 0.14 eV lower at the interface than in its middle. The values are less sure for that.", "The slab of B₆O carries a field, by which its levels are put 0.12 eV higher at the interface than in its middle. The values are less sure for that.", "In the slab of B₆O, the elements' potentials have shifted from the bulk's by amounts that differ by 0.49 eV, and their mean places its edges.", "Alone, the slab of B₆O has states deep in its gap, as a face that isn't fully reconstructed does. Its bare levels, the dipole and the work may therefore be far from a real surface's, and so may the line-up where the crystals hardly bond.", "The joined cell has next to no gap in r²SCAN, so the offsets depend on how the states there are filled."]}, "run_times": ["structure search with the learned potential PET-MAD and D3 (196 atoms): 514 s on 16 vCPUs (AMD EPYC).", "r²SCAN+rVV10 potentials and edges of a bulk crystal in our DFT code, 2 runs (14 atoms): 4 to 8 s each on 16 vCPUs (AMD EPYC, Intel Xeon).", "HSE06 band edges of a bulk crystal in our DFT code, 2 runs (14 atoms): 8 to 19 s each on 16 vCPUs (Intel Xeon).", "r²SCAN+rVV10 relaxation of a slab in our DFT code, 3 runs (84 to 196 atoms): 63 to 784 s each on 16 vCPUs (AMD EPYC, Intel Xeon).", "r²SCAN+rVV10 single point of a slab in our DFT code, 3 runs (84 to 196 atoms): 29 to 106 s each on 16 vCPUs (Intel Xeon)."]}